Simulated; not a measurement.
{"material": "Pnma ScAlO₃(100) on Pca2₁ HfO₂(110)", "family": "junctions of semiconductors and insulators", "design": {"substrate": "HfO2 Pca2_1", "film": "ScAlO3", "fit": 1}, "method": "One abrupt interface between two stoichiometric slabs in vacuum, at 0 K, with the film strained to the substrate. Indices are on the axes of each space group's standard setting. Each crystal was relaxed beforehand in r²SCAN+rVV10 in VASP. The learned potential PET-MAD ranked its faces and endings, and with D3 chose the arrangement, and but for magnetic metals and some other magnets set the film's thinning and inner displacements and each slab's far face, which DFT holds as they are. r²SCAN+rVV10 in our DFT code (PAW, 480 eV, dipole correction) relaxed up to 6 Å on each side of the interface, and the same atoms of each slab alone, for up to three pairs of endings. The values are those of the pair with the highest work of separation less the cost of its two cuts, which is the potential's less what the bare slabs gain in DFT. Band edges are those of the unstrained bulk crystals in HSE06, plus any spin–orbit shift from r²SCAN in VASP, lined up by the atoms' potentials in each slab's middle, and followed to the interface along any field there.", "check_against_measurements": {"summary": "The valence offsets were compared with published measurements on 103 pairs, whatever face was measured, and the conduction offsets on 40, many of them derived from measured gaps. They were 0.91 and 0.93 eV off (root mean square). Half of the valence offsets were within 0.38 eV, but 19 missed by over 1 eV, and the worst by 3.9 eV. Sorted afterwards, those with a face that is said to be made neutral by a partly filled plane, or with a warning of a field, did no better than predicting no change, and those with a gap of over 6 eV were about 1.2 eV off. The work and the dipole are unchecked. About a fifth of the library was added after this comparison: most of its magnets, ordered alloys and semimetals, every crystal of over 24 atoms, and those with Pr, Nd or a noble gas.", "properties": {"valence offset": {"bar": "missed, with a mean error in a change of 0.92 eV, against a bar of 0.35 and 1.76 for predicting no change", "least_change_taken_as_resolved": "0.95 eV"}, "conduction offset": {"bar": "missed, with a mean error in a change of 0.70 eV, against a bar of 0.35 and 1.42 for predicting no change", "least_change_taken_as_resolved": "0.95 eV"}}}, "warnings": ["Nothing tests how far the two crystals would react in time, or whether this interface could be grown. Other faces, endings or oxygen contents can give very different values."], "substrate": {"formula": "HfO2", "space_group": "Pca2_1", "lattice_lengths_A": [5.223, 5.015, 5.037], "face": "(110)", "cells_in_the_ending": 1, "outer_planes_before_relaxing": "HfO₃, Hf at 0.4 Å, O at 0.9 Å, O at 1.3 Å", "on_the_relaxed_bare_face": "each element's outermost atom lies at a depth of 0.0 Å for O and 0.4 Å for Hf", "hse06_gap_eV": 6.04, "r2scan_rvv10_gap_without_spin_orbit_coupling_eV": 4.95, "spin_orbit_coupling_included": true, "bare_ionisation_energy_eV": 7.11, "bare_electron_affinity_eV": 1.07}, "film": {"formula": "ScAlO3", "space_group": "Pnma", "lattice_lengths_A": [5.224, 7.183, 4.926], "face": "(100)", "cells_in_the_ending": 1, "outer_planes_before_relaxing": "O₂, ScO at 0.7 Å, Al₂O at 1.1 Å, Sc at 1.4 Å", "on_the_relaxed_bare_face": "each element's outermost atom lies at a depth of 0.0 Å for O, 0.6 Å for Sc and 0.9 Å for Al", "note": "The lattice lengths are the unstrained crystal's, and the bare levels the strained film's.", "hse06_gap_eV": 6.54, "r2scan_rvv10_gap_without_spin_orbit_coupling_eV": 5.15, "spin_orbit_coupling_included": false, "bare_ionisation_energy_eV": 7.98, "bare_electron_affinity_eV": 1.44}, "fit": "1 cell of ScAlO₃(100) on 1 of HfO₂(110), with [001] along [001], in 36.5 Å² and 130 atoms; the film is strained by +2.3% and +0.8% in the plane and −0.8% along its normal", "values": {"valence_offset_eV": -0.96, "conduction_offset_eV": -0.46, "work_of_separation_J_per_m2": 2.44, "shortest_distance_across_A": 2.0, "interface_dipole_eV": -0.09, "alignment": "staggered (type II), with the lower conduction edge in ScAlO₃ and the higher valence edge in HfO₂"}, "standard_errors": {}, "definitions": {"valence_offset_eV": "The film's valence edge less the substrate's.", "conduction_offset_eV": "The film's conduction edge less the substrate's.", "work_of_separation_J_per_m2": "The energy to part the interface into two relaxed slabs, with the film still strained.", "shortest_distance_across_A": "The shortest distance between an atom of the substrate and one of the film.", "interface_dipole_eV": "How far joining raises the film's levels against the substrate's, from where a common vacuum level puts them."}, "search": ["the learned potential PET-MAD, with D3's dispersion, relaxed 32 placings of 2 pairs of endings, and has a work of separation of 2.54 J/m² for this one", "HfO₂ ends, before relaxing and in one cell of its face, in HfO₃, Hf at 0.4 Å, O at 0.9 Å, O at 1.3 Å", "ScAlO₃ ends, before relaxing and in one cell of its face, in O₂, ScO at 0.7 Å, Al₂O at 1.1 Å, Sc at 1.4 Å"], "other_endings": ["in the same DFT with HfO₂ ending in O, Hf₂O at 0.6 Å, O₂ at 0.9 Å, HfO₃ at 2.4 Å, which ranks 0.12 J/m² behind: valence offset −1.51 eV, conduction offset −1.02 eV, dipole −0.71 eV and work of separation 2.46 J/m², with a bare ionisation energy of 7.17 eV for HfO₂ and Sc–O nearest across (its joined cell's furthest atom, of Hf, moved 0.26 Å)"], "bonding": "shortest distance across 2.00 Å (Sc–O, the film's atom first); contacts within 1.17 times their covalent radii and 0.7 Å of both atoms' shortest: Sc–O 2.7 per nm² at 2.00 Å, O–Hf 5.5 per nm² at 2.07–2.10 Å", "structure": {"cell_A": [[5.037, 0.0, 0.0], [0.0, 7.24, 0.0], [0.0, 0.0, 50.4]], "symbols": "O O O Hf Hf O O Hf Hf O O O O O O Hf Hf O O Hf Hf O O O O O O Hf Hf O O Hf Hf O O O O O O Hf Hf O O Hf Hf O O O O O O Hf Hf O O Hf Hf O O O O O Sc O Al Al O Sc O O O O Sc O Al Al O Sc O O O O Sc O Al Al O Sc O O O O Sc O Al Al O Sc O O O O Sc O Al Al O Sc O O O O Sc O Al Al O Sc O O O O Sc O Al Al O Sc O O", "substrate_atoms": 60, "positions_from_the_learned_potential_A": [[1.21, 3.31, 7.44], [3.4, 0.47, 7.47], [3.82, 3.24, 7.62], [0.03, 4.9, 7.88], [4.98, 1.58, 7.92], [0.85, 6.81, 7.96], [3.27, 5.32, 8.77], [2.53, 3.36, 9.19], [2.54, 7.16, 9.22], [1.27, 1.67, 9.54], [0.75, 4.51, 9.64], [3.82, 1.63, 9.65], [1.26, 6.79, 11.02], [3.22, 3.94, 11.06], [3.78, 6.7, 11.16], [0.02, 1.24, 11.33], [5.02, 5.04, 11.48], [0.7, 3.07, 11.93], [3.21, 1.58, 12.37], [2.52, 6.87, 12.88], [2.52, 3.38, 13.0], [1.26, 5.2, 13.15], [0.69, 0.69, 13.22], [3.78, 5.09, 13.26], [1.26, 3.04, 14.66], [3.21, 0.19, 14.7], [3.78, 2.92, 14.78], [0.0, 4.74, 14.92], [0.0, 1.25, 15.05], [0.69, 6.54, 15.55], [3.21, 5.05, 15.99], [2.52, 3.11, 16.49], [2.52, 6.85, 16.62], [1.26, 1.43, 16.77], [0.69, 4.16, 16.84], [3.78, 1.32, 16.88], [1.26, 6.51, 18.28], [3.21, 3.67, 18.32], [3.78, 6.39, 18.39], [0.0, 0.98, 18.54], [0.0, 4.72, 18.67], [0.7, 2.78, 19.13], [3.23, 1.28, 19.61], [2.52, 6.56, 20.09], [2.51, 3.1, 20.23], [1.26, 4.92, 20.37], [0.72, 0.41, 20.49], [3.78, 4.79, 20.51], [1.22, 2.77, 21.84], [3.27, 7.12, 21.92], [3.72, 2.61, 22.01], [4.98, 4.4, 22.29], [5.01, 0.99, 22.29], [0.64, 6.21, 22.86], [3.17, 4.76, 23.32], [2.39, 2.84, 23.69], [2.45, 6.63, 23.71], [1.29, 1.09, 23.82], [0.57, 3.64, 24.09], [3.72, 1.1, 24.3], [4.37, 6.89, 42.96], [4.37, 2.95, 42.96], [3.72, 4.92, 42.32], [1.57, 1.3, 42.45], [0.91, 2.98, 42.03], [0.91, 6.85, 42.03], [0.64, 4.92, 42.02], [3.54, 1.3, 42.01], [2.52, 6.29, 41.16], [2.52, 3.54, 41.16], [0.08, 7.15, 40.47], [0.08, 2.68, 40.47], [1.17, 4.92, 39.89], [2.92, 1.3, 39.82], [3.53, 3.07, 39.56], [3.53, 6.76, 39.56], [4.13, 4.92, 39.4], [0.93, 1.3, 39.18], [2.02, 6.28, 38.52], [2.02, 3.56, 38.52], [4.52, 7.18, 37.98], [4.52, 2.65, 37.98], [3.44, 4.92, 37.29], [1.62, 1.3, 37.19], [1.02, 3.11, 36.96], [1.02, 6.73, 36.96], [0.41, 4.92, 36.73], [3.64, 1.3, 36.62], [2.56, 6.27, 35.94], [2.56, 3.56, 35.94], [0.04, 7.18, 35.38], [0.04, 2.65, 35.39], [1.12, 4.92, 34.7], [2.93, 1.3, 34.6], [3.54, 3.11, 34.37], [3.54, 6.73, 34.37], [4.14, 4.92, 34.14], [0.92, 1.3, 34.03], [2.0, 6.27, 33.34], [2.0, 3.56, 33.35], [4.52, 7.18, 32.79], [4.52, 2.65, 32.8], [3.44, 4.92, 32.11], [1.62, 1.3, 32.0], [1.02, 3.11, 31.77], [1.02, 6.73, 31.77], [0.41, 4.92, 31.54], [3.64, 1.3, 31.44], [2.56, 6.27, 30.75], [2.56, 3.56, 30.75], [0.03, 7.19, 30.19], [0.04, 2.67, 30.18], [1.12, 4.9, 29.56], [2.95, 1.31, 29.37], [3.54, 3.12, 29.18], [3.54, 6.71, 29.19], [4.13, 4.91, 28.94], [0.92, 1.32, 28.84], [1.96, 6.31, 28.29], [1.98, 3.53, 28.2], [4.49, 7.15, 27.55], [4.52, 2.7, 27.51], [3.53, 4.84, 26.87], [1.45, 1.26, 26.75], [1.06, 3.22, 26.62], [1.07, 6.61, 26.78], [0.42, 4.95, 26.43], [3.45, 1.27, 26.28], [2.56, 6.37, 25.75], [2.67, 3.27, 25.73]], "relaxed_positions_A": [[1.21, 3.31, 7.44], [3.4, 0.47, 7.47], [3.82, 3.24, 7.62], [0.03, 4.9, 7.88], [4.98, 1.58, 7.92], [0.85, 6.81, 7.96], [3.27, 5.32, 8.77], [2.53, 3.36, 9.19], [2.54, 7.16, 9.22], [1.27, 1.67, 9.54], [0.75, 4.51, 9.64], [3.82, 1.63, 9.65], [1.26, 6.79, 11.02], [3.22, 3.94, 11.06], [3.78, 6.7, 11.16], [0.02, 1.24, 11.33], [5.02, 5.04, 11.48], [0.7, 3.07, 11.93], [3.21, 1.58, 12.37], [2.52, 6.87, 12.88], [2.52, 3.38, 13.0], [1.26, 5.2, 13.15], [0.69, 0.69, 13.22], [3.78, 5.09, 13.26], [1.26, 3.04, 14.66], [3.21, 0.19, 14.7], [3.78, 2.92, 14.78], [0.0, 4.74, 14.92], [0.0, 1.25, 15.05], [0.69, 6.54, 15.55], [3.21, 5.05, 15.99], [2.52, 3.11, 16.49], [2.52, 6.85, 16.62], [1.26, 1.43, 16.77], [0.69, 4.16, 16.84], [3.78, 1.32, 16.88], [1.26, 6.51, 18.28], [3.21, 3.67, 18.32], [3.78, 6.39, 18.39], [0.0, 0.98, 18.54], [0.0, 4.72, 18.67], [0.69, 2.77, 19.15], [3.22, 1.28, 19.6], [2.52, 6.56, 20.09], [2.51, 3.09, 20.22], [1.25, 4.92, 20.38], [0.72, 0.4, 20.49], [3.78, 4.78, 20.52], [1.22, 2.77, 21.84], [3.26, 7.12, 21.92], [3.72, 2.59, 22.0], [4.97, 4.39, 22.28], [5.01, 0.98, 22.28], [0.63, 6.19, 22.88], [3.16, 4.74, 23.3], [2.39, 2.82, 23.67], [2.45, 6.61, 23.69], [1.3, 1.08, 23.79], [0.56, 3.6, 24.13], [3.73, 1.08, 24.28], [4.35, 6.91, 42.93], [4.35, 2.97, 42.93], [3.69, 4.94, 42.3], [1.55, 1.32, 42.42], [0.88, 3.01, 42.0], [0.88, 6.88, 42.0], [0.62, 4.94, 41.99], [3.52, 1.32, 41.98], [2.49, 6.32, 41.13], [2.49, 3.57, 41.13], [0.05, 7.18, 40.44], [0.05, 2.71, 40.44], [1.15, 4.94, 39.86], [2.9, 1.32, 39.8], [3.5, 3.1, 39.54], [3.5, 6.79, 39.54], [4.11, 4.94, 39.37], [0.9, 1.32, 39.15], [2.0, 6.3, 38.49], [2.0, 3.58, 38.49], [4.49, 7.21, 37.95], [4.49, 2.68, 37.95], [3.41, 4.94, 37.27], [1.6, 1.32, 37.16], [0.99, 3.13, 36.93], [0.99, 6.75, 36.93], [0.39, 4.94, 36.7], [3.62, 1.32, 36.59], [2.53, 6.3, 35.91], [2.53, 3.59, 35.91], [0.01, 7.21, 35.36], [0.01, 2.68, 35.36], [1.1, 4.94, 34.68], [2.91, 1.32, 34.57], [3.51, 3.13, 34.34], [3.51, 6.75, 34.34], [4.12, 4.94, 34.11], [0.89, 1.32, 34.0], [1.98, 6.3, 33.32], [1.97, 3.58, 33.32], [4.49, 7.21, 32.77], [4.49, 2.68, 32.77], [3.41, 4.94, 32.08], [1.6, 1.32, 31.98], [0.99, 3.13, 31.75], [0.99, 6.75, 31.75], [0.39, 4.94, 31.52], [3.62, 1.32, 31.41], [2.53, 6.3, 30.72], [2.53, 3.59, 30.73], [0.0, 7.22, 30.18], [0.01, 2.7, 30.16], [1.09, 4.91, 29.51], [2.92, 1.34, 29.35], [3.51, 3.14, 29.14], [3.52, 6.74, 29.16], [4.11, 4.93, 28.92], [0.88, 1.36, 28.79], [1.95, 6.33, 28.26], [1.95, 3.55, 28.16], [4.48, 7.18, 27.55], [4.51, 2.72, 27.49], [3.5, 4.85, 26.85], [1.42, 1.28, 26.71], [1.02, 3.25, 26.52], [1.05, 6.64, 26.75], [0.39, 4.98, 26.41], [3.44, 1.28, 26.26], [2.56, 6.38, 25.74], [2.67, 3.28, 25.7]], "largest_force_eV_per_A": 0.054}, "run_times": ["structure search with the learned potential PET-MAD and D3 (130 atoms): 399 s on 16 vCPUs (AMD EPYC).", "r²SCAN+rVV10 potentials and edges of a bulk crystal in our DFT code, 2 runs (12 to 20 atoms): 5 to 10 s each on 16 vCPUs (AMD EPYC, Intel Xeon).", "HSE06 band edges of a bulk crystal in our DFT code, 2 runs (12 to 20 atoms): 11 s each on 16 vCPUs (AMD EPYC).", "r²SCAN+rVV10 relaxation of a slab in our DFT code, 5 runs (60 to 130 atoms): 41 to 364 s each on 16 vCPUs (AMD EPYC).", "r²SCAN+rVV10 single point of a slab in our DFT code, 5 runs (60 to 130 atoms): 33 to 163 s each on 16 vCPUs (AMD EPYC, Intel Xeon)."]}